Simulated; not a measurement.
{"series": "The (110) films of Mo (bcc), with H on the upper face", "what_changes": "the thickness", "about": "These values are gathered from the members' own records, and the series may have further members that aren't given here. A pair of members is compared in the methods that have both. The methods disagree on it if two put it in opposite orders, each by more than any stated margin, and it's otherwise too close to tell if one is within that margin. Signs are counted likewise. A percentage is null where the mean size is within the margin. Agreement between methods doesn't show that they're right.", "quantities": [{"quantity": "the ballistic conductance per area along [1-1-1], in 1/(fΩ m²)", "methods_and_checks": ["Plane-wave DFT in VASP, for perfect, free-standing cuts through the crystal, relaxed in r²SCAN, and scaled to each other method's lattice. The cover has one atom in every 2 repeats of the bare film, or 7.1 per nm². It's perfectly ordered, so it changes the bands but scatters nothing. Its atoms lie 3.2 Å apart, in rows that are 4.5 Å apart and run at 55° to [1-1-1] and 0° to [001]. Sizes are nominal. The ballistic conductance counts the open channels at 300 K, and isn't a resistivity. It hasn't been checked against measurements."], "members": [{"member": "0.67 nm, of Mo6H", "r²SCAN": 1.35, "PBEsol": 1.39, "RPBE": 1.35}, {"member": "1.12 nm, of Mo10H", "r²SCAN": 1.17, "PBEsol": 1.26, "RPBE": 1.19}, {"member": "1.78 nm, of Mo16H", "r²SCAN": 1.18, "PBEsol": 1.25, "RPBE": 1.22}, {"member": "2.90 nm, of Mo26H", "r²SCAN": 1.14, "PBEsol": 1.19, "RPBE": 1.15}], "agreement": {"margin": 0.04, "all methods": {"on_each_member's_sign": {"agree": 4, "disagree": 0}, "on_each_pair's_order": {"agree": 3, "disagree": 0, "too_close_to_tell": 3}}, "PBEsol against r²SCAN": {"on_each_member's_sign": {"agree": 4, "disagree": 0}, "on_each_pair's_order": {"agree": 3, "disagree": 0, "too_close_to_tell": 3}, "mean_difference": 0.0625, "mean_absolute_difference_as_percent_of_the_mean_size": 5.2, "mean_absolute_difference_in_changes_between_members_as_percent_of_their_mean_size": 26.6}, "RPBE against r²SCAN": {"on_each_member's_sign": {"agree": 4, "disagree": 0}, "on_each_pair's_order": {"agree": 3, "disagree": 0, "too_close_to_tell": 3}, "mean_difference": 0.0175, "mean_absolute_difference_as_percent_of_the_mean_size": 1.4, "mean_absolute_difference_in_changes_between_members_as_percent_of_their_mean_size": 20.3}}}, {"quantity": "the ballistic conductance per area along [001], in 1/(fΩ m²)", "methods_and_checks": ["Plane-wave DFT in VASP, for perfect, free-standing cuts through the crystal, relaxed in r²SCAN, and scaled to each other method's lattice. The cover has one atom in every 2 repeats of the bare film, or 7.1 per nm². It's perfectly ordered, so it changes the bands but scatters nothing. Its atoms lie 3.2 Å apart, in rows that are 4.5 Å apart and run at 55° to [1-1-1] and 0° to [001]. Sizes are nominal. The ballistic conductance counts the open channels at 300 K, and isn't a resistivity. It hasn't been checked against measurements."], "members": [{"member": "0.67 nm, of Mo6H", "r²SCAN": 1.26, "PBEsol": 1.3, "RPBE": 1.25}, {"member": "1.12 nm, of Mo10H", "r²SCAN": 1.12, "PBEsol": 1.22, "RPBE": 1.14}, {"member": "1.78 nm, of Mo16H", "r²SCAN": 1.17, "PBEsol": 1.22, "RPBE": 1.16}, {"member": "2.90 nm, of Mo26H", "r²SCAN": 1.11, "PBEsol": 1.16, "RPBE": 1.11}], "agreement": {"margin": 0.04, "all methods": {"on_each_member's_sign": {"agree": 4, "disagree": 0}, "on_each_pair's_order": {"agree": 4, "disagree": 0, "too_close_to_tell": 2}}, "PBEsol against r²SCAN": {"on_each_member's_sign": {"agree": 4, "disagree": 0}, "on_each_pair's_order": {"agree": 4, "disagree": 0, "too_close_to_tell": 2}, "mean_difference": 0.06, "mean_absolute_difference_as_percent_of_the_mean_size": 5.2, "mean_absolute_difference_in_changes_between_members_as_percent_of_their_mean_size": 36.0}, "RPBE against r²SCAN": {"on_each_member's_sign": {"agree": 4, "disagree": 0}, "on_each_pair's_order": {"agree": 4, "disagree": 0, "too_close_to_tell": 2}, "mean_difference": 0.0, "mean_absolute_difference_as_percent_of_the_mean_size": 0.9, "mean_absolute_difference_in_changes_between_members_as_percent_of_their_mean_size": 20.0}}}, {"quantity": "the adsorption energy over half a molecule, in eV", "methods_and_checks": ["Plane-wave DFT in VASP, for perfect, free-standing cuts through the crystal, relaxed in r²SCAN, and scaled to each other method's lattice. The cover has one atom in every 2 repeats of the bare film, or 7.1 per nm². It's perfectly ordered, so it changes the bands but scatters nothing. Its atoms lie 3.2 Å apart, in rows that are 4.5 Å apart and run at 55° to [1-1-1] and 0° to [001]. Sizes are nominal. The ballistic conductance counts the open channels at 300 K, and isn't a resistivity. It hasn't been checked against measurements."], "members": [{"member": "0.67 nm, of Mo6H", "r²SCAN": -0.88, "PBEsol": -0.96, "RPBE": -0.68}, {"member": "1.12 nm, of Mo10H", "r²SCAN": -0.8, "PBEsol": -0.88, "RPBE": -0.6}, {"member": "1.78 nm, of Mo16H", "r²SCAN": -0.81, "PBEsol": -0.89, "RPBE": -0.61}, {"member": "2.90 nm, of Mo26H", "r²SCAN": -0.81, "PBEsol": -0.89, "RPBE": -0.61}], "agreement": {"margin": 0.03, "all methods": {"on_each_member's_sign": {"agree": 4, "disagree": 0}, "on_each_pair's_order": {"agree": 3, "disagree": 0, "too_close_to_tell": 3}}, "PBEsol against r²SCAN": {"on_each_member's_sign": {"agree": 4, "disagree": 0}, "on_each_pair's_order": {"agree": 3, "disagree": 0, "too_close_to_tell": 3}, "mean_difference": -0.08, "mean_absolute_difference_as_percent_of_the_mean_size": 9.7, "mean_absolute_difference_in_changes_between_members_as_percent_of_their_mean_size": 0.0}, "RPBE against r²SCAN": {"on_each_member's_sign": {"agree": 4, "disagree": 0}, "on_each_pair's_order": {"agree": 3, "disagree": 0, "too_close_to_tell": 3}, "mean_difference": 0.2, "mean_absolute_difference_as_percent_of_the_mean_size": 24.2, "mean_absolute_difference_in_changes_between_members_as_percent_of_their_mean_size": 0.0}}}]}